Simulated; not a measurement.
{"title": "N dissolved in Ta, between its sites and at its vacancies", "series": ["Light impurities in Ta, at vacancies", "Light impurities in Ta, between the sites", "N in elemental metals, at vacancies", "N in elemental metals, between the sites"], "method": "Plane-wave PAW DFT in VASP 6.6.1, in a neutral periodic cell of the ideal crystal, of fixed size, with no spin–orbit coupling. The supercells have no spin, though PBEsol tested the guest's main structures for a moment. The learned potentials PET-OMat-S 1.0 and PET-MAD-S 1.6 proposed structures and shaped the optimiser's steps, and give none of the values. r²SCAN relaxed them with quicker settings: a coarse 2×2×2 k-mesh, a smearing of 0.2 eV, a cutoff of 400 eV, and softer PAW datasets, some with fewer semicore shells. Those also gave the guest's force constants, by central differences with the host held still. Its final energies are single points at 500 eV, with the recommended or harder datasets, on a 4×4×4 mesh in the coarse mesh's density (Harris's energy), extrapolated from a smearing of 0.1 eV to none. For those each structure was given any symmetry that it had within 0.1 Å, and stretched to those datasets' lattice, which was relaxed at 800 eV. r²SCAN+rVV10, PBEsol and RPBE gave single points at those structures on the coarse mesh, stretched to each one's own lattice (for r²SCAN+rVV10 only to first order, by the pressure), and take r²SCAN's correction for the mesh and its force constants. Each relaxed its own gases and elements.", "search": "Each potential relaxed the guest from starts all over the crystal and within 2.8 Å of each vacancy, and shook the lowest forms. r²SCAN screened the unlike low ones by single points, and relaxed the likeliest. A lower form can be missed, and the guest meets no other defect or guest. Twenty random cases were searched again, harder and from another seed but with the same potentials. They gave no lower interstitial, and one trap that was 0.04 eV lower. ", "definitions": "A solution energy is that of putting one guest atom in the crystal, in the lowest form found, and is positive where that costs energy. It's static unless it has the zero-point energies, of the guest and the gas alone. At a vacancy the guest may take the empty site or lie beside it, and the removed atom joins the host. A binding energy is that gained when an interstitial guest meets a vacancy that is already there. A solubility is the guests per host atom in equilibrium with 1 bar of each named gas, for an ideal gas and guests that don't meet. Above about −2 it only says how far the guest's activity must fall for the solution to be dilute, and any compound that the guest forms with the host would cap it. Values at a temperature count the guest's own harmonic vibrations and its equivalent places, but not the host's vibrations, expansion, melting or changes of phase, which can be worth a decade or two. A relaxation volume is the defect's swelling of the crystal at a fixed shape: the rise in the cell's pressure times its volume, over the bulk modulus for an even scaling of the perfect crystal. A free crystal's can differ much where the crystal is anisotropic or its atoms shift under pressure, and a small one even in sign. The strain energy is roughly what the even swelling would release, and hasn't been taken off.", "known_errors": "The main method was set against measurements of B, C, N or O in metals, few of which are the metals of chips: 4 heats of solution were off by 35% on average (0.32 eV, at worst 0.76, and 1 too high), and their changes between hosts by 29%, with the right sign in 3 of the 3 large ones; 3 heats of solution under −2 eV were off by 3% on average (0.18 eV, at worst 0.25, and 2 too high), and their changes between hosts by 15%, with the right sign in 2 of the 2 large ones; 3 solubilities were off by 1.6 decades on average (at worst 1.6, and 1 too high). That missed our marks for the heats of solution. Any other quantity here is unchecked. In tests, a still finer mesh moved solution and binding energies by up to 0.07 eV (6%) in eight cases, harder datasets at 600 eV by up to 0.04 eV (1%) in six, and a self-consistent density moved five solution energies by up to 0.03 eV (1%). Seventeen metals' vacancies were within 3% of a second program's. The fine mesh's own correction can be 0.6 eV (20 to 60%), so the other methods, which borrow it, aren't wholly independent. The cell's size wasn't tested. Relaxation volumes come from the coarse mesh, and were up to 12% off for five interstitials, and probably about 20% for copper's vacancy, though one doubtful test gave 50%.", "host": {"name": "Ta", "structure": "body-centred cubic", "space_group": "Im-3m (229)", "r²SCAN lattice constants, Å": [3.308, 3.308, 3.308], "r²SCAN bulk modulus, under a uniform stretch with no relaxation, GPa": 202, "supercell": "108 sites, about 14 Å or more from their images"}, "forms": {"as an interstitial": {"solution energy, eV": {"from N₂ gas": {"static": {"r²SCAN": -2.94, "r²SCAN+rVV10": -3.08, "PBEsol": -2.76, "RPBE": -2.18}, "with zero-point energies": {"r²SCAN": -2.91, "r²SCAN+rVV10": -3.05, "PBEsol": -2.74, "RPBE": -2.15}}, "from NH₃, leaving H₂": {"static": {"r²SCAN": -1.95, "r²SCAN+rVV10": -2.08, "PBEsol": -1.54, "RPBE": -1.36}, "with zero-point energies": {"r²SCAN": -2.36, "r²SCAN+rVV10": -2.5, "PBEsol": -1.94, "RPBE": -1.77}}}, "agreement": "r²SCAN, r²SCAN+rVV10, PBEsol and RPBE put the static solution energy from N₂ gas from -3.08 to -2.18 eV, a spread of 31% of r²SCAN's value.", "log₁₀ of the solubility in this form": {"under N₂": {"100 °C": {"r²SCAN": 35.6, "r²SCAN+rVV10": 37.5, "PBEsol": 33.2, "RPBE": 25.3}, "400 °C": {"r²SCAN": 17.9, "r²SCAN+rVV10": 19.0, "PBEsol": 16.6, "RPBE": 12.2}, "800 °C": {"r²SCAN": 9.8, "r²SCAN+rVV10": 10.5, "PBEsol": 9.0, "RPBE": 6.2}}, "under NH₃ and H₂": {"100 °C": {"r²SCAN": 32.3, "r²SCAN+rVV10": 34.1, "PBEsol": 26.7, "RPBE": 24.3}, "400 °C": {"r²SCAN": 18.7, "r²SCAN+rVV10": 19.7, "PBEsol": 15.5, "RPBE": 14.2}, "800 °C": {"r²SCAN": 12.5, "r²SCAN+rVV10": 13.2, "PBEsol": 10.6, "RPBE": 9.7}}}, "r²SCAN's lowest form": {"form": "The guest lies 1.65 Å from the nearest site, which is one of Ta.", "guest's nearest atoms' distances, Å": {"Ta": [2.03, 2.03, 2.23, 2.23, 2.23, 2.23]}, "guest's Bader charge, e": -1.78, "guest's Bader volume, Å³": 9.6, "quanta of the guest's vibrations, meV": [57, 57, 94], "relaxation volume, Å³": 6.9, "strain energy of the fixed cell, eV": 0.02, "atoms around the guest (x y z from it, Å)": "Ta -2.03 0.00 0.00; Ta 2.03 0.00 0.00; Ta 0.00 -1.58 -1.58; Ta 0.00 1.58 -1.58; Ta 0.00 -1.58 1.58; Ta 0.00 1.58 1.58; Ta 1.68 0.00 -3.30; Ta 1.68 -3.30 0.00"}}, "at a vacancy": {"lone vacancy's formation energy, eV": {"r²SCAN": 3.07, "r²SCAN+rVV10": 3.19, "PBEsol": 3.2, "RPBE": 2.88}, "solution energy, with the making of the vacancy, eV": {"from N₂ gas": {"static": {"r²SCAN": -0.18, "r²SCAN+rVV10": -0.22, "PBEsol": 0.06, "RPBE": 0.4}, "with zero-point energies": {"r²SCAN": -0.16, "r²SCAN+rVV10": -0.2, "PBEsol": 0.08, "RPBE": 0.43}}, "from NH₃, leaving H₂": {"static": {"r²SCAN": 0.81, "r²SCAN+rVV10": 0.78, "PBEsol": 1.28, "RPBE": 1.22}, "with zero-point energies": {"r²SCAN": 0.39, "r²SCAN+rVV10": 0.36, "PBEsol": 0.88, "RPBE": 0.81}}}, "binding energy, eV": {"static": {"r²SCAN": 0.32, "r²SCAN+rVV10": 0.33, "PBEsol": 0.38, "RPBE": 0.3}, "with zero-point energies": {"r²SCAN": 0.32, "r²SCAN+rVV10": 0.33, "PBEsol": 0.38, "RPBE": 0.3}}, "agreement": "r²SCAN, r²SCAN+rVV10, PBEsol and RPBE put the static binding energy from 0.30 to 0.38 eV, a spread of 25% of r²SCAN's value.", "log₁₀ of the vacancies per host atom that would trap half of the guests": {"100 °C": {"r²SCAN": -5.2, "r²SCAN+rVV10": -5.4, "PBEsol": -6.0, "RPBE": -4.9}, "400 °C": {"r²SCAN": -3.3, "r²SCAN+rVV10": -3.4, "PBEsol": -3.7, "RPBE": -3.1}, "800 °C": {"r²SCAN": -2.4, "r²SCAN+rVV10": -2.5, "PBEsol": -2.7, "RPBE": -2.3}}, "log₁₀ of the solubility in this form, with vacancies in equilibrium": {"under N₂": {"100 °C": {"r²SCAN": -0.7, "r²SCAN+rVV10": -0.2, "PBEsol": -4.0, "RPBE": -8.6}, "400 °C": {"r²SCAN": -1.8, "r²SCAN+rVV10": -1.5, "PBEsol": -3.6, "RPBE": -6.2}, "800 °C": {"r²SCAN": -2.2, "r²SCAN+rVV10": -2.1, "PBEsol": -3.4, "RPBE": -5.0}}, "under NH₃ and H₂": {"100 °C": {"r²SCAN": -3.9, "r²SCAN+rVV10": -3.5, "PBEsol": -10.5, "RPBE": -9.7}, "400 °C": {"r²SCAN": -1.0, "r²SCAN+rVV10": -0.8, "PBEsol": -4.7, "RPBE": -4.2}, "800 °C": {"r²SCAN": 0.5, "r²SCAN+rVV10": 0.7, "PBEsol": -1.8, "RPBE": -1.5}}}, "in r²SCAN": {"form": "The guest lies 1.58 Å from the nearest site, which is one of Ta. Site with no atom of its own within 0.7 Å: Ta (4.0 Å from the guest).", "guest's nearest atoms' distances, Å": {"Ta": [2.06, 2.08, 2.19, 2.22, 2.22, 2.23]}, "guest's Bader charge, e": -1.77, "guest's Bader volume, Å³": 9.6, "quanta of the guest's vibrations, meV": [58, 60, 85], "relaxation volume, Å³": -2.8, "strain energy of the fixed cell, eV": 0.0, "atoms around the guest (x y z from it, Å)": "Ta -0.20 -2.04 -0.20; Ta 0.02 2.08 0.02; Ta 1.55 0.02 1.55; Ta 1.57 0.06 -1.58; Ta -1.58 0.06 1.57; Ta -1.57 0.19 -1.57; Ta -0.05 -1.65 -3.25; Ta -3.25 -1.65 -0.05"}}}, "run_times": ["a perfect crystal, relaxed in r²SCAN in VASP, 3 runs (1 atoms): 37 to 83 s each on 32 vCPUs (AMD EPYC, Intel Xeon).", "a perfect crystal, relaxed in PBEsol in VASP, 2 runs (1 atoms): 37 to 65 s each on 32 vCPUs (AMD EPYC, Intel Xeon).", "a perfect crystal, relaxed in RPBE in VASP, 2 runs (1 atoms): 53 to 56 s each on 32 vCPUs (AMD EPYC).", "a perfect crystal, relaxed in r²SCAN+rVV10 in VASP, 2 runs (1 atoms): 51 to 73 s each on 32 vCPUs (AMD EPYC).", "a reference gas, relaxed in r²SCAN in VASP, with its vibrations, 3 runs (2 to 4 atoms): 197 to 542 s each on 16 vCPUs (AMD EPYC).", "a reference gas, relaxed in PBEsol in VASP, with its vibrations, 3 runs (2 to 4 atoms): 131 to 211 s each on 16 vCPUs (AMD EPYC).", "a reference gas, relaxed in RPBE in VASP, with its vibrations, 3 runs (2 to 4 atoms): 90 to 210 s each on 16 vCPUs (AMD EPYC).", "a reference gas, relaxed in r²SCAN+rVV10 in VASP, with its vibrations, 3 runs (2 to 4 atoms): 550 to 1,448 s each on 16 vCPUs (AMD EPYC).", "single points in r²SCAN and r²SCAN+rVV10 in VASP, with Bader charges by critic2, and r²SCAN's levels on the fine mesh, 5 runs (107 to 109 atoms): 4,121 to 10,862 s each on 32 vCPUs (AMD EPYC).", "a PBEsol single point in VASP, on the coarse mesh, 5 runs (107 to 109 atoms): 1,259 to 2,090 s each on 16 vCPUs (AMD EPYC, Intel Xeon).", "a RPBE single point in VASP, on the coarse mesh, 5 runs (107 to 109 atoms): 1,387 to 1,831 s each on 16 vCPUs (AMD EPYC, Intel Xeon).", "a search for forms and paths with the learned potential PET-OMat-S 1.0, which only proposes structures (109 atoms): 459 s on 8 vCPUs (AMD EPYC).", "a search for forms and paths with the learned potential PET-MAD-S 1.6, which only proposes structures (109 atoms): 349 s on 8 vCPUs (Intel Xeon).", "the choice of the next runs, with any further paths from the learned potential PET-OMat-S 1.0, 3 runs: 1 to 2 s each on 4 vCPUs (AMD EPYC, Intel Xeon).", "a r²SCAN single point in VASP, to screen a proposed structure, 8 runs (107 to 109 atoms): 1,279 to 7,436 s each on 16 vCPUs (AMD EPYC, Intel Xeon).", "a r²SCAN relaxation in VASP, with the guest's force constants, 3 runs (108 to 109 atoms): 4,499 to 7,053 s each on 32 vCPUs (AMD EPYC, Intel Xeon).", "a r²SCAN search for a saddle in VASP, with the guest's force constants and a descent to its ends (109 atoms): 6,073 s on 32 vCPUs (Intel Xeon).", "PBEsol single points in VASP, with and without spin, 3 runs (108 to 109 atoms): 3,303 to 5,340 s each on 16 vCPUs (AMD EPYC, Intel Xeon).", "a search for single sites' forms with the learned potential PET-MAD-S 1.6, which only proposes structures (107 atoms): 177 s on 4 vCPUs (AMD EPYC).", "a search for single sites' forms with the learned potential PET-OMat-S 1.0, which only proposes structures (107 atoms): 128 s on 4 vCPUs (AMD EPYC).", "a r²SCAN relaxation in VASP (107 atoms): 2,723 s on 32 vCPUs (AMD EPYC).", "a search for the guest's forms at a vacancy with the learned potential PET-OMat-S 1.0, which only proposes structures (108 atoms): 105 s on 8 vCPUs (AMD EPYC).", "a search for the guest's forms at a vacancy with the learned potential PET-MAD-S 1.6, which only proposes structures (108 atoms): 157 s on 8 vCPUs (AMD EPYC)."]}